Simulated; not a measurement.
{"title": "Ligand's removal by a reducing agent's fragment, on bare Pt(111): first AlMe₂Cl monomer dissociates at its bond to Cl; and in this step the two parts join again and leave", "sort": "ligand's removal by a reducing agent's fragment", "series": [{"series": "on several surfaces: first AlMe₂Cl monomer dissociates at its bond to Cl; and in this step the two parts join again and leave", "what_changes": "the surface", "here": "bare Pt(111)"}], "method": "The structures were to be converged with r²SCAN+rVV10 on a slab, in the DFT code, after any search for them with a learned potential.", "no_result": "No path was searched, since bare Pt(111), carrying the product of AlMe₂Cl → AlMe₂* + Cl* had no such ligand or site within reach. On the prepared surface one Me had left the Al atom, which the equations don't show.", "run_times": ["search for the lowest product with the learned potential PET-MAD and D3(BJ) (74 atoms): 264 s on 16 vCPUs (AMD EPYC).", "first guesses at the step's saddles with the learned potential PET-MAD and D3(BJ) (74 atoms): 224 s on 16 vCPUs (AMD EPYC).", "relaxations with a learned potential, and not DFT (74 atoms): 31 s on one shared H100.", "checks of the proposed structures with the learned potential PET-MAD and D3(BJ) (74 atoms): 14 s on 8 vCPUs (Intel Xeon).", "r²SCAN+rVV10 relaxation, with the learned potential PET-MAD choosing the steps, 5 runs (64 to 74 atoms): 84 to 613 s each on 16 vCPUs (AMD EPYC, Intel Xeon).", "r²SCAN+rVV10 single point, with a search for lower electronic states, 5 runs (64 to 74 atoms): 1,344 to 3,571 s each on 16 vCPUs (AMD EPYC, Intel Xeon).", "r²SCAN+rVV10 relaxation of a molecule in the DFT code, with the learned potential PET-MAD choosing the steps (10 atoms): 54 s on 8 vCPUs (Intel Xeon).", "r²SCAN+rVV10 single point of a molecule in the DFT code, with a search for lower electronic states (10 atoms): 74 s on 8 vCPUs (Intel Xeon)."]}